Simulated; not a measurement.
{"formula": "ScCmCl6", "space_group": "C2", "property": "magnetic ground state among collinear orders", "method": {"name": "r²SCAN+rVV10", "program": "dft", "known_error": "On compounds of Ce, Yb and the actinides in our tests, it told rightly whether a magnet has a net moment or is an antiferromagnet in 29 of 41, and gave moments to 30 of 43 that have no magnetic order."}, "notes": ["The moments are spins alone, and a site's is that within a sphere whose radius is about 0.4 of its atom's shortest bond.", "The values with spin–orbit coupling rest on a further run, with no atom moved and the spins started along c. All the others leave it out.", "Nearly all the compounds of Cm from which the hull is built are copies of like elements' compounds, so a missing competing phase is likelier than usual.", "The gap of a halide in r²SCAN+rVV10 is typically 25 to 35% too narrow, by our tests.", "With spin–orbit coupling a gap in r²SCAN+rVV10 is usually too narrow, so it needn't be nearer the real one than the gap without."], "caution": "Some of these results are doubtful; see the notes after them.", "structure": {"cell": {"a": 6.719, "b": 11.629, "c": 6.273, "beta": 111.01}, "sites": [["Sc", "2a", 0, 0, 0], ["Cm", "2a", 0, 0.332, 0], ["Cl", "4c", 0.2226, 0.1539, 0.2509], ["Cl", "4c", 0.2252, 0.9957, 0.7604], ["Cl", "4c", 0.2411, 0.85, 0.246]], "relaxed_in": "r²SCAN+rVV10", "starting_structure": "a guess, made by putting other elements into another crystal's structure, with its cell estimated from like compounds, by learned potentials and a fit to DFT's volumes"}, "values": {"magnetic_order": "ferromagnetic", "kind_of_order_is_decided_in_this_method": false, "net_moment_μB_per_formula_unit": 7.0, "magnetisation_T": 0.36, "site_moments_μB": {"Cm": 6.67}, "with_spin_orbit": {"sizes_of_spin_moments_μB": {"Cm": 6.5}, "net_spin_moment_μB_per_formula_unit": 6.84}, "without_it_on_the_same_k_points": {"sizes_of_spin_moments_μB": {"Cm": 6.67}, "net_spin_moment_μB_per_formula_unit": 7.0}, "list_of_orders": [{"order": "spins opposed in all of the Cm–Cm pairs at 6.27 Å, 2/3 at 6.72 Å and none at 7.37 Å", "energy_meV_per_magnetic_atom": -0.2}, {"order": "spins opposed in all of the Cm–Cm pairs at 6.27 Å, 2/3 at 6.72 Å and all at 7.37 Å", "energy_meV_per_magnetic_atom": -0.2}, {"order": "spins opposed in none of the Cm–Cm pairs at 6.27 Å, 2/3 at 6.72 Å and none at 7.37 Å", "energy_meV_per_magnetic_atom": -0.2}, {"order": "spins opposed in none of the Cm–Cm pairs at 6.27 Å, 2/3 at 6.72 Å and all at 7.37 Å", "energy_meV_per_magnetic_atom": -0.1}, {"order": "parallel spins", "energy_meV_per_magnetic_atom": 0}]}, "ground_state": {"method": "r²SCAN+rVV10", "program": "dft", "energy_above_hull_meV_per_atom": 58}, "notes_on_the_results": {"notes": ["By their coarse meshes of k-points, the list's energies can be several meV off.", "The lowest orders that were compared lie within 1 meV per magnetic atom of each other, so in this method the crystal would order only below about 10 K, if at all, unless other pairs of spins couple more strongly.", "The magnetic order is undecided, since the lowest states are too close to rank with confidence. One of them has opposed spins and no net moment, and the values are for another.", "No state is clearly lower than this one, of those found from ten collinear starts. The list's distances and energies, per Cm, are from rougher runs with fewer k-points, on the structure relaxed from parallel spins. With the full k-points, and relaxed only where that promised a gain, the best other state lies 0.2 meV per Cm lower. That is so slight that parallel spins are shown by convention. In the rougher runs, an opposed order at 0.0 meV per Cm has a gap in r²SCAN+rVV10 that is 0.16 eV wider than parallel spins'. The list leaves out further states, from 0.0 up."]}}